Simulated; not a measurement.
{"formula": "CaIr4In2Ge4", "space_group": "I-42m", "property": "Bader charges", "method": {"name": "r²SCAN, with Bader's analysis of the density", "program": "our DFT code", "known_error": "In our tests on over 100 crystals, our DFT code's and VASP's mean charges of an element differed by 0.01 e in the median, and by about 0.3 e at most, in perchlorates, where our DFT code's match a calculation with all the electrons."}, "notes": ["A Bader charge is not an oxidation state: in a salt it's usually smaller, and in an alloy it also counts how the atoms share the space.", "Our own script averages the atoms' charges, and gives any maximum of the density on a bond between two like atoms of a non-metal or metalloid to those atoms.", "The values leave out spin–orbit coupling.", "The remaining notes are on the crystal's structure and ground state.", "In an intermetallic compound, boride, carbide or silicide of a transition metal, the gap in r²SCAN can be too wide as well as too narrow.", "With spin–orbit coupling a gap in r²SCAN is usually too narrow, so it needn't be nearer the real one than the gap without."], "values": {"mean_charges_e": {"Ca": 1.46, "Ir": -1.05, "In": 0.68, "Ge": 0.34}, "mean_basin_volumes_Å3": {"Ca": 14.3, "Ir": 22.1, "In": 19.1, "Ge": 16.9}}, "structure": {"cell": {"a": 6.902, "c": 8.755}, "sites": [["Ca", "2a", 0, 0, 0], ["Ir", "8i", 0.1598, 0.1598, 0.3989], ["In", "4c", 0, 0.5, 0], ["Ge", "8i", 0.1807, 0.1807, 0.6959]], "relaxed_in": "r²SCAN", "starting_structure": "a guess, made by putting other elements into another crystal's structure, and relaxing or resizing it with learned potentials"}, "ground_state": {"method": "r²SCAN", "program": "our DFT code", "energy_above_hull_meV_per_atom": 0, "magnetic_order": "none"}, "run_times": {"this_property": ["Our DFT code, r²SCAN single point with Bader charges (11 atoms, 192 k-points): 30 s on 4 vCPUs (AMD EPYC)."]}}